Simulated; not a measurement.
{"series": "Local modes of H_i(+1) across hosts", "what_changes": "the host", "about": "These values are gathered from the members' own records, and the series may have further members that aren't given here. A pair of members is compared in the methods that have both. The methods disagree on it if two put it in opposite orders, each by more than any stated margin, and it's otherwise too close to tell if one is within that margin. Signs are counted likewise. A percentage is null where the mean size is within the margin. Agreement between methods doesn't show that they're right.", "quantities": [{"quantity": "the harmonic wavenumber of the highest local vibrational mode of the defect's light atoms and their neighbours, in cm⁻¹", "methods_and_checks": ["Plane-wave PAW DFT in VASP, by finite displacements, in cells of 64 to 224 sites. Each method relaxes the defect itself, on one fixed lattice. A mode counts as local only outside the host's phonon bands, so a defect with none may still vibrate faster than one whose mode lies in a gap between them. Another method's value is for the mode that is highest in r²SCAN, though it may not be that method's own highest. It's r²SCAN's value times their ratio, which may be from a smaller cell or fewer k-points. A small v is a vacancy. For modes of H, r²SCAN passed a check against 43 measured lines, mostly stretches, in Si, Ge, III–V and II–VI compounds and oxides. Taking the anharmonic fundamental where one is given, it was 3.3% off on average and 12% at worst, and its changes between defects in one host were 15% off, with the right sign in all 61 that were over 3%. Ten of those stretches have only a harmonic value, which was 5% too high on average. With the same anharmonic shifts, HSE06 was about 4% off (mostly too high), PBEsol 6% (mostly too low) and RPBE 3%."], "members": [{"member": "3C-SiC", "note": "In r²SCAN it lies 185% above the host's phonon bands. The light atom with the largest share is H (92%), which is nearest to C at 1.11 Å and Si at 1.78 Å.", "r²SCAN": 2747.0, "HSE06": 2763.0, "RPBE": 2678.0}, {"member": "4H-SiC", "note": "In r²SCAN it lies 190% above the host's phonon bands. The light atom with the largest share is H (92%), which is nearest to C at 1.11 Å.", "r²SCAN": 2770.0, "HSE06": 2777.0, "PBEsol": 2597.0, "RPBE": 2668.0}, {"member": "Hf₀.₅Zr₀.₅O₂ in hafnia's polar orthorhombic form, with Hf and Zr in alternate (001) planes", "note": "In r²SCAN it lies 355% above the host's phonon bands. The light atom with the largest share is H (94%), which is nearest to O at 0.97 Å and Zr at 2.43 Å.", "r²SCAN": 3567.0, "HSE06": 3643.0, "PBEsol": 3357.0, "RPBE": 3474.0}, {"member": "In₀.₅Ga₀.₅As, with In and Ga in alternate (001) planes (the real alloy is mostly random)", "note": "In r²SCAN it lies 651% above the host's phonon bands. The light atom with the largest share is H (99%), which is nearest to As at 1.54 Å.", "r²SCAN": 2008.0, "HSE06": 2060.0, "PBEsol": 1911.0, "RPBE": 1963.0}, {"member": "SiGe, ordered as zinc blende (the real alloy is random)", "note": "In r²SCAN it lies 395% above the host's phonon bands. The light atom with the largest share is H (99%), which is nearest to Si at 1.56 Å and Ge at 1.67 Å.", "r²SCAN": 2060.0, "HSE06": 2068.0, "PBEsol": 1958.0, "RPBE": 2004.0}, {"member": "anatase TiO₂", "note": "In r²SCAN it lies 303% above the host's phonon bands. The light atom with the largest share is H (94%), which is nearest to O at 0.98 Å.", "r²SCAN": 3572.0, "HSE06": 3638.0, "PBEsol": 3409.0, "RPBE": 3508.0}, {"member": "bixbyite In₂O₃", "note": "In r²SCAN it lies 424% above the host's phonon bands. The light atom with the largest share is H (94%), which is nearest to O at 0.99 Å.", "r²SCAN": 3292.0, "HSE06": 3379.0, "PBEsol": 3012.0, "RPBE": 3165.0}, {"member": "bixbyite Sc₂O₃", "note": "In r²SCAN it lies 338% above the host's phonon bands. The light atom with the largest share is H (94%), which is nearest to O at 1.00 Å and Sc at 2.15 Å.", "r²SCAN": 3081.0, "HSE06": 3166.0, "PBEsol": 2767.0, "RPBE": 2954.0}, {"member": "bixbyite Y₂O₃", "note": "In r²SCAN it lies 429% above the host's phonon bands. The light atom with the largest share is H (94%), which is nearest to O at 0.99 Å and Y at 2.33 Å.", "r²SCAN": 3273.0, "HSE06": 3365.0, "PBEsol": 3006.0, "RPBE": 3152.0}, {"member": "bulk 2H-MoS₂", "note": "In r²SCAN it lies 416% above the host's phonon bands. The light atom with the largest share is H (97%), which is nearest to S at 1.36 Å.", "r²SCAN": 2457.0, "HSE06": 2495.0, "PBEsol": 2259.0, "RPBE": 2377.0}, {"member": "bulk 2H-WSe₂", "note": "In r²SCAN it lies 331% above the host's phonon bands. The light atom with the largest share is H (100%), which is nearest to W at 1.91 Å and W at 1.91 Å.", "r²SCAN": 1351.0, "HSE06": 1368.0, "PBEsol": 1353.0, "RPBE": 1344.0}, {"member": "bulk 2H-WS₂", "note": "In r²SCAN it lies 253% above the host's phonon bands. The light atom with the largest share is H (100%), which is nearest to W at 1.85 Å and W at 1.85 Å.", "r²SCAN": 1584.0, "HSE06": 1600.0, "PBEsol": 1579.0, "RPBE": 1575.0}, {"member": "bulk hexagonal BN", "note": "In r²SCAN it lies 106% above the host's phonon bands. The light atom with the largest share is H (94%), which is nearest to N at 1.04 Å.", "r²SCAN": 3173.0, "HSE06": 3225.0, "PBEsol": 3001.0, "RPBE": 3102.0}, {"member": "crystalline InGaZnO₄, with Ga and Zn ordered in rows", "note": "In r²SCAN it lies 424% above the host's phonon bands. The light atom with the largest share is H (95%), which is nearest to O at 0.97 Å.", "r²SCAN": 3652.0, "HSE06": 3735.0, "PBEsol": 3427.0, "RPBE": 3541.0}, {"member": "cubic BN", "note": "In r²SCAN it lies 168% above the host's phonon bands. The light atom with the largest share is H (94%), which is nearest to N at 1.00 Å and B at 1.40 Å.", "r²SCAN": 3520.0, "HSE06": 3542.0, "PBEsol": 3129.0, "RPBE": 3381.0}, {"member": "cuprite Cu₂O", "note": "In r²SCAN it lies 429% above the host's phonon bands. The light atom with the largest share is H (94%), which is nearest to O at 0.98 Å. Its form may be metastable in r²SCAN.", "r²SCAN": 3429.0, "HSE06": 3616.0, "PBEsol": 3309.0}, {"member": "diamond", "note": "In r²SCAN it lies 128% above the host's phonon bands. The light atom with the largest share is H (97%), which is nearest to C at 1.13 Å and C at 1.14 Å.", "r²SCAN": 3081.0, "HSE06": 2880.0, "PBEsol": 2663.0, "RPBE": 2886.0}, {"member": "fluorite CaF₂", "note": "In r²SCAN it lies 283% above the host's phonon bands. The light atom with the largest share is H (96%), which is nearest to F at 1.13 Å and F at 1.13 Å.", "r²SCAN": 1683.0, "HSE06": 1697.0, "PBEsol": 1823.0, "RPBE": 1717.0}, {"member": "germanium", "note": "In r²SCAN it lies 556% above the host's phonon bands. The light atom with the largest share is H (100%), which is nearest to Ge at 1.65 Å and Ge at 1.65 Å.", "r²SCAN": 1948.0, "HSE06": 1948.0, "PBEsol": 1860.0, "RPBE": 1890.0}, {"member": "hafnon, HfSiO₄", "note": "In r²SCAN it lies 185% above the host's phonon bands. The light atom with the largest share is H (94%), which is nearest to O at 1.00 Å and Hf at 2.53 Å.", "r²SCAN": 3189.0, "HSE06": 3273.0, "PBEsol": 2806.0, "RPBE": 3003.0}, {"member": "hexagonal La₂O₃", "note": "In r²SCAN it lies 536% above the host's phonon bands. The light atom with the largest share is H (94%), which is nearest to O at 0.97 Å and La at 2.42 Å. Its form may be metastable in r²SCAN.", "r²SCAN": 3512.0, "HSE06": 3587.0, "PBEsol": 3231.0, "RPBE": 3375.0}, {"member": "litharge-type SnO", "note": "In r²SCAN it lies 512% above the host's phonon bands. The light atom with the largest share is H (94%), which is nearest to O at 0.99 Å. Its form may be metastable in r²SCAN.", "r²SCAN": 3273.0, "HSE06": 3410.0, "PBEsol": 3135.0, "RPBE": 3244.0}, {"member": "monoclinic HfO₂", "note": "In r²SCAN it lies 325% above the host's phonon bands. The light atom with the largest share is H (94%), which is nearest to O at 0.98 Å and Hf at 2.35 Å.", "r²SCAN": 3485.0, "HSE06": 3551.0, "PBEsol": 3244.0, "RPBE": 3416.0}, {"member": "monoclinic ZrO₂", "note": "In r²SCAN it lies 336% above the host's phonon bands. The light atom with the largest share is H (94%), which is nearest to O at 0.98 Å and Zr at 2.38 Å.", "r²SCAN": 3512.0, "HSE06": 3575.0, "PBEsol": 3282.0, "RPBE": 3447.0}, {"member": "orthorhombic Si₂N₂O", "note": "In r²SCAN it lies 169% above the host's phonon bands. The light atom with the largest share is H (94%), which is nearest to N at 1.04 Å.", "r²SCAN": 3256.0, "HSE06": 3313.0, "PBEsol": 3144.0, "RPBE": 3219.0}, {"member": "polar orthorhombic HfO₂", "note": "In r²SCAN it lies 353% above the host's phonon bands. The light atom with the largest share is H (94%), which is nearest to O at 0.97 Å and Hf at 2.41 Å.", "r²SCAN": 3566.0, "HSE06": 3640.0, "PBEsol": 3354.0, "RPBE": 3474.0}, {"member": "quartz-type GeO₂", "note": "In r²SCAN it lies 232% above the host's phonon bands. The light atom with the largest share is H (94%), which is nearest to O at 0.99 Å.", "r²SCAN": 3266.0, "HSE06": 3357.0, "PBEsol": 2866.0, "RPBE": 3216.0}, {"member": "rhombohedral LaAlO₃", "note": "In r²SCAN it lies 329% above the host's phonon bands. The light atom with the largest share is H (94%), which is nearest to O at 0.98 Å and La at 2.37 Å.", "r²SCAN": 3289.0, "HSE06": 3418.0, "PBEsol": 3008.0, "RPBE": 3214.0}, {"member": "rock-salt MgO", "note": "In r²SCAN it lies 392% above the host's phonon bands. The light atom with the largest share is H (94%), which is nearest to O at 0.97 Å and Mg at 1.93 Å.", "r²SCAN": 3454.0, "HSE06": 3558.0, "PBEsol": 3218.0, "RPBE": 3318.0}, {"member": "rutile GeO₂", "note": "In r²SCAN it lies 281% above the host's phonon bands. The light atom with the largest share is H (94%), which is nearest to O at 0.99 Å.", "r²SCAN": 3291.0, "HSE06": 3384.0, "PBEsol": 2959.0, "RPBE": 3129.0}, {"member": "rutile SnO₂", "note": "In r²SCAN it lies 334% above the host's phonon bands. The light atom with the largest share is H (94%), which is nearest to O at 0.99 Å.", "r²SCAN": 3359.0, "HSE06": 3463.0, "PBEsol": 3029.0, "RPBE": 3110.0}, {"member": "rutile TiO₂", "note": "In r²SCAN it lies 322% above the host's phonon bands. The light atom with the largest share is H (94%), which is nearest to O at 0.98 Å and Ti at 2.39 Å.", "r²SCAN": 3527.0, "HSE06": 3602.0, "PBEsol": 3327.0, "RPBE": 3446.0}, {"member": "silicon", "note": "In r²SCAN it lies 308% above the host's phonon bands. The light atom with the largest share is H (99%), which is nearest to Si at 1.58 Å and Si at 1.58 Å.", "r²SCAN": 2118.0, "HSE06": 2128.0, "PBEsol": 2044.0, "RPBE": 2055.0}, {"member": "tetragonal SrTiO₃", "note": "In r²SCAN it lies 332% above the host's phonon bands. The light atom with the largest share is H (94%), which is nearest to O at 0.97 Å and Ti at 2.24 Å.", "r²SCAN": 3611.0, "HSE06": 3709.0, "PBEsol": 3339.0, "RPBE": 3484.0}, {"member": "wurtzite AlN", "note": "In r²SCAN it lies 297% above the host's phonon bands. The light atom with the largest share is H (94%), which is nearest to N at 1.01 Å.", "r²SCAN": 3564.0, "HSE06": 3638.0, "PBEsol": 3457.0, "RPBE": 3514.0}, {"member": "wurtzite BeO", "note": "In r²SCAN it lies 255% above the host's phonon bands. The light atom with the largest share is H (95%), which is nearest to O at 0.96 Å.", "r²SCAN": 3873.0, "HSE06": 3935.0, "PBEsol": 3682.0, "RPBE": 3769.0}, {"member": "wurtzite GaN", "note": "In r²SCAN it lies 381% above the host's phonon bands. The light atom with the largest share is H (94%), which is nearest to N at 1.01 Å and Ga at 1.91 Å.", "r²SCAN": 3568.0, "HSE06": 3652.0, "PBEsol": 3458.0, "RPBE": 3537.0}, {"member": "wurtzite ZnO", "note": "In r²SCAN it lies 533% above the host's phonon bands. The light atom with the largest share is H (94%), which is nearest to O at 0.97 Å.", "r²SCAN": 3696.0, "HSE06": 3844.0, "PBEsol": 3539.0, "RPBE": 3627.0}, {"member": "zinc-blende AlAs", "note": "In r²SCAN it lies 430% above the host's phonon bands. The light atom with the largest share is H (99%), which is nearest to As at 1.54 Å and Al at 1.82 Å.", "r²SCAN": 2139.0, "HSE06": 2160.0, "PBEsol": 1967.0, "RPBE": 2034.0}, {"member": "zinc-blende BAs", "note": "In r²SCAN it lies 217% above the host's phonon bands. The light atom with the largest share is H (98%), which is nearest to B at 1.27 Å and As at 1.60 Å.", "r²SCAN": 2318.0, "HSE06": 2323.0, "PBEsol": 2249.0, "RPBE": 2314.0}, {"member": "zinc-blende CdTe", "note": "In r²SCAN it lies 1168% above the host's phonon bands. The light atom with the largest share is H (99%), which is nearest to Te at 1.67 Å.", "r²SCAN": 2008.0, "HSE06": 2064.0, "PBEsol": 1891.0, "RPBE": 1955.0}, {"member": "zinc-blende GaAs", "note": "In r²SCAN it lies 639% above the host's phonon bands. The light atom with the largest share is H (99%), which is nearest to As at 1.54 Å and Ga at 1.84 Å.", "r²SCAN": 2106.0, "HSE06": 2148.0, "PBEsol": 1996.0, "RPBE": 2051.0}, {"member": "zinc-blende GaP", "note": "In r²SCAN it lies 499% above the host's phonon bands. The light atom with the largest share is H (98%), which is nearest to P at 1.42 Å and Ga at 1.87 Å.", "r²SCAN": 2382.0, "HSE06": 2442.0, "PBEsol": 2280.0, "RPBE": 2353.0}, {"member": "zinc-blende GaSb", "note": "In r²SCAN it lies 668% above the host's phonon bands. The light atom with the largest share is H (100%), which is nearest to Sb at 1.77 Å and Ga at 1.78 Å.", "r²SCAN": 1782.0, "HSE06": 1824.0, "PBEsol": 1709.0, "RPBE": 1736.0}, {"member": "zinc-blende InP", "note": "In r²SCAN it lies 590% above the host's phonon bands. The light atom with the largest share is H (97%), which is nearest to P at 1.42 Å and In at 2.13 Å.", "r²SCAN": 2356.0, "HSE06": 2398.0, "PBEsol": 2249.0, "RPBE": 2323.0}, {"member": "zinc-blende ZnS", "note": "In r²SCAN it lies 653% above the host's phonon bands. The light atom with the largest share is H (97%), which is nearest to S at 1.34 Å.", "r²SCAN": 2646.0, "HSE06": 2734.0, "PBEsol": 2505.0, "RPBE": 2596.0}, {"member": "zinc-blende ZnSe", "note": "In r²SCAN it lies 833% above the host's phonon bands. The light atom with the largest share is H (99%), which is nearest to Se at 1.47 Å.", "r²SCAN": 2317.0, "HSE06": 2402.0, "PBEsol": 2173.0, "RPBE": 2242.0}, {"member": "zinc-blende ZnTe", "note": "In r²SCAN it lies 855% above the host's phonon bands. The light atom with the largest share is H (99%), which is nearest to Te at 1.68 Å and Zn at 2.00 Å.", "r²SCAN": 1944.0, "HSE06": 2043.0, "PBEsol": 1824.0, "RPBE": 1891.0}, {"member": "zircon, ZrSiO₄", "note": "In r²SCAN it lies 189% above the host's phonon bands. The light atom with the largest share is H (94%), which is nearest to O at 1.00 Å and Zr at 2.56 Å.", "r²SCAN": 3194.0, "HSE06": 3284.0, "PBEsol": 2816.0, "RPBE": 3022.0}, {"member": "α-Al₂O₃", "note": "In r²SCAN it lies 257% above the host's phonon bands. The light atom with the largest share is H (94%), which is nearest to O at 1.00 Å.", "r²SCAN": 3131.0, "HSE06": 3223.0, "PBEsol": 2821.0, "RPBE": 3013.0}, {"member": "α-quartz SiO₂", "note": "In r²SCAN it lies 160% above the host's phonon bands. The light atom with the largest share is H (94%), which is nearest to O at 1.00 Å. It's sensitive to the cell's size.", "r²SCAN": 3186.0, "PBEsol": 2661.0, "RPBE": 3173.0}, {"member": "β-Ga₂O₃", "note": "In r²SCAN it lies 152% above the host's phonon bands. The light atom with the largest share is H (91%), which is nearest to O at 1.06 Å.", "r²SCAN": 2036.0, "HSE06": 2148.0, "PBEsol": 1279.0, "RPBE": 1962.0}, {"member": "β-Si₃N₄", "note": "In r²SCAN it lies 117% above the host's phonon bands. The light atom with the largest share is H (92%), which is nearest to N at 1.08 Å.", "r²SCAN": 2438.0, "HSE06": 2513.0, "PBEsol": 2099.0, "RPBE": 2334.0}, {"member": "θ-Al₂O₃", "note": "In r²SCAN it lies 276% above the host's phonon bands. The light atom with the largest share is H (94%), which is nearest to O at 0.97 Å.", "r²SCAN": 3592.0, "HSE06": 3671.0, "PBEsol": 3382.0, "RPBE": 3483.0}], "agreement": {"margin": 10.0, "all methods": {"on_each_member's_sign": {"agree": 54, "disagree": 0}, "on_each_pair's_order": {"agree": 1308, "disagree": 76, "too_close_to_tell": 47}}, "HSE06 against r²SCAN": {"on_each_member's_sign": {"agree": 53, "disagree": 0}, "on_each_pair's_order": {"agree": 1331, "disagree": 13, "too_close_to_tell": 34}, "mean_difference": 62.9, "mean_absolute_difference_as_percent_of_the_mean_size": 2.4, "mean_absolute_difference_in_changes_between_members_as_percent_of_their_mean_size": 6.8}, "RPBE against r²SCAN": {"on_each_member's_sign": {"agree": 53, "disagree": 0}, "on_each_pair's_order": {"agree": 1300, "disagree": 32, "too_close_to_tell": 46}, "mean_difference": -82.0, "mean_absolute_difference_as_percent_of_the_mean_size": 2.9, "mean_absolute_difference_in_changes_between_members_as_percent_of_their_mean_size": 7.6}, "PBEsol against r²SCAN": {"on_each_member's_sign": {"agree": 53, "disagree": 0}, "on_each_pair's_order": {"agree": 1283, "disagree": 54, "too_close_to_tell": 41}, "mean_difference": -208.0, "mean_absolute_difference_as_percent_of_the_mean_size": 7.4, "mean_absolute_difference_in_changes_between_members_as_percent_of_their_mean_size": 19.9}}}]}